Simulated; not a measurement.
{"material": "I-4 ZnAl₂Se₄(100) on Fm-3m RbBr(100)", "family": "junctions of semiconductors and insulators", "design": {"substrate": "RbBr", "film": "ZnAl2Se4", "fit": 1}, "method": "One abrupt interface between two stoichiometric slabs in vacuum, at 0 K, with the film strained to the substrate. Indices are on the axes of each space group's standard setting. Each crystal was relaxed beforehand in r²SCAN+rVV10 in VASP. The learned potential PET-MAD ranked its faces and endings, and with D3 chose the arrangement, and but for magnetic metals and some other magnets set the film's thinning and inner displacements and each slab's far face, which DFT holds as they are. r²SCAN+rVV10 in our DFT code (PAW, 480 eV, dipole correction) relaxed up to 6 Å on each side of the interface, and the same atoms of each slab alone, for up to three pairs of endings. The values are those of the pair with the highest work of separation less the cost of its two cuts, which is the potential's less what the bare slabs gain in DFT. Band edges are those of the unstrained bulk crystals in HSE06, plus any spin–orbit shift from r²SCAN in VASP, lined up by the atoms' potentials in each slab's middle, and followed to the interface along any field there.", "check_against_measurements": {"summary": "The valence offsets were compared with published measurements on 103 pairs, whatever face was measured, and the conduction offsets on 40, many of them derived from measured gaps. They were 0.91 and 0.93 eV off (root mean square). Half of the valence offsets were within 0.38 eV, but 19 missed by over 1 eV, and the worst by 3.9 eV. Sorted afterwards, those with a face that is said to be made neutral by a partly filled plane, or with a warning of a field, did no better than predicting no change, and those with a gap of over 6 eV were about 1.2 eV off. The work and the dipole are unchecked. About a fifth of the library was added after this comparison: most of its magnets, ordered alloys and semimetals, every crystal of over 24 atoms, and those with Pr, Nd or a noble gas.", "properties": {"valence offset": {"bar": "missed, with a mean error in a change of 0.92 eV, against a bar of 0.35 and 1.76 for predicting no change", "least_change_taken_as_resolved": "0.95 eV"}, "conduction offset": {"bar": "missed, with a mean error in a change of 0.70 eV, against a bar of 0.35 and 1.42 for predicting no change", "least_change_taken_as_resolved": "0.95 eV"}}}, "known_limit": "Our DFT code often warns that a k-mesh, which is shifted off Γ, lacks the crystal's symmetry. For 107 bulk crystals with that warning, the HSE06 gaps were within 0.1 eV of VASP's. Its effect on the slabs is untested.", "warnings": ["Nothing tests how far the two crystals would react in time, or whether this interface could be grown. Other faces, endings or oxygen contents can give very different values."], "caution": "Some of these results are doubtful; see the notes after them.", "substrate": {"formula": "RbBr", "space_group": "Fm-3m", "lattice_lengths_A": [6.857, 6.857, 6.857], "face": "(100)", "cells_in_the_ending": 1, "outer_planes_before_relaxing": "RbBr, RbBr at 3.4 Å", "on_the_relaxed_bare_face": "each element's outermost atom lies at a depth of 0.0 Å for Br and 0.0 Å for Rb", "hse06_gap_eV": 5.36, "r2scan_rvv10_gap_without_spin_orbit_coupling_eV": 4.85, "spin_orbit_coupling_included": true, "bare_ionisation_energy_eV": 6.38, "bare_electron_affinity_eV": 1.02}, "film": {"formula": "ZnAl2Se4", "space_group": "I-4", "lattice_lengths_A": [5.543, 5.543, 10.852], "face": "(100)", "cells_in_the_ending": 1, "outer_planes_before_relaxing": "Se₂, ZnAl₂ at 1.5 Å, Se₄ at 2.8 Å (the cut goes through a plane of Se₄, and leaves it partly filled, with Se₂)", "on_the_relaxed_bare_face": "each element's outermost atom lies at a depth of 0.0 Å for Se, 1.4 Å for Al and 1.8 Å for Zn", "note": "The lattice lengths are the unstrained crystal's, and the bare levels the strained film's.", "hse06_gap_eV": 3.23, "r2scan_rvv10_gap_without_spin_orbit_coupling_eV": 2.89, "spin_orbit_coupling_included": true, "bare_ionisation_energy_eV": 7.27, "bare_electron_affinity_eV": 4.04}, "fit": "2 cells of ZnAl₂Se₄(100) on 5 of RbBr(100), with [010] along [01-3], in 117.5 Å² and 158 atoms; the film is strained by −0.1% and −2.2% in the plane and +1.2% along its normal", "values": {"valence_offset_eV": -0.73, "conduction_offset_eV": -2.86, "work_of_separation_J_per_m2": 0.14, "shortest_distance_across_A": 3.42, "interface_dipole_eV": 0.15, "alignment": "staggered (type II), with the lower conduction edge in ZnAl₂Se₄ and the higher valence edge in RbBr"}, "standard_errors": {}, "definitions": {"valence_offset_eV": "The film's valence edge less the substrate's.", "conduction_offset_eV": "The film's conduction edge less the substrate's.", "work_of_separation_J_per_m2": "The energy to part the interface into two relaxed slabs, with the film still strained.", "shortest_distance_across_A": "The shortest distance between an atom of the substrate and one of the film.", "interface_dipole_eV": "How far joining raises the film's levels against the substrate's, from where a common vacuum level puts them."}, "search": ["the learned potential PET-MAD, with D3's dispersion, relaxed 32 placings, and has a work of separation of 0.21 J/m² for this one", "RbBr ends, before relaxing and in one cell of its face, in RbBr, RbBr at 3.4 Å", "ZnAl₂Se₄ ends, before relaxing and in one cell of its face, in Se₂, ZnAl₂ at 1.5 Å, Se₄ at 2.8 Å (the cut goes through a plane of Se₄, and leaves it partly filled, with Se₂)"], "other_endings": [], "bonding": "shortest distance across 3.42 Å (Se–Rb, the film's atom first); contacts within 1.17 times their covalent radii and 0.7 Å of both atoms' shortest: Se–Rb 3.4 per nm² at 3.42–3.67 Å", "structure": {"cell_A": [[4.848, 9.697, 0.0], [-9.697, 4.848, 0.0], [0.0, 0.0, 53.76]], "symbols": "Rb Br Rb Br Rb Br Rb Br Rb Br Rb Br Rb Br Rb Br Rb Br Rb Br Rb Br Rb Br Rb Br Rb Br Rb Br Rb Br Rb Br Rb Br Rb Br Rb Br Rb Br Rb Br Rb Br Rb Br Rb Br Rb Br Rb Br Rb Br Rb Br Rb Br Se Se Zn Al Al Se Se Se Se Zn Al Al Se Se Se Se Zn Al Al Se Se Se Se Zn Al Al Se Se Se Se Zn Al Al Se Se Se Se Zn Al Al Se Se Se Se Zn Al Al Se Se Se Se Zn Al Al Se Se Se Se Zn Al Al Se Se Se Se Zn Al Al Se Se Se Se Zn Al Al Se Se Se Se Zn Al Al Se Se Se Se Zn Al Al Se Se Se Se Zn Al Al Se Se", "substrate_atoms": 60, "positions_from_the_learned_potential_A": [[-2.42, 7.27, 6.74], [-4.85, 4.85, 6.74], [-4.84, 4.86, 10.15], [-2.43, 7.27, 10.16], [-2.42, 7.27, 13.59], [-4.85, 4.85, 13.59], [-4.85, 4.85, 17.02], [-2.42, 7.27, 17.02], [-2.44, 7.27, 20.5], [-4.86, 4.85, 20.42], [-4.85, 4.87, 23.92], [-2.45, 7.3, 23.82], [-2.42, 12.12, 6.74], [-4.85, 9.7, 6.74], [-4.84, 9.71, 10.15], [-2.43, 12.12, 10.16], [-2.42, 12.12, 13.59], [-4.85, 9.7, 13.59], [-4.85, 9.7, 17.02], [-2.42, 12.12, 17.02], [-2.43, 12.1, 20.59], [-4.86, 9.69, 20.44], [-4.86, 9.7, 24.04], [-2.41, 12.11, 24.01], [-7.27, 7.27, 6.74], [4.85, 9.7, 6.74], [-9.69, 4.86, 10.15], [-7.28, 7.27, 10.16], [-7.27, 7.27, 13.59], [0.0, 0.0, 13.59], [0.0, 0.0, 17.02], [-7.27, 7.27, 17.02], [-7.28, 7.27, 20.56], [-9.69, 4.85, 20.44], [-0.0, 0.04, 24.01], [-7.28, 7.29, 23.95], [2.42, 7.27, 6.74], [-0.0, 4.85, 6.74], [0.01, 4.86, 10.15], [2.42, 7.27, 10.16], [2.42, 7.27, 13.59], [0.0, 4.85, 13.59], [0.0, 4.85, 17.02], [2.42, 7.27, 17.02], [2.43, 7.27, 20.49], [-0.01, 4.86, 20.37], [-0.04, 4.88, 23.8], [2.47, 7.27, 23.81], [-2.42, 2.42, 6.74], [-0.0, 9.7, 6.74], [0.01, 9.71, 10.15], [-2.43, 2.42, 10.16], [-2.42, 2.42, 13.59], [0.0, 9.7, 13.59], [0.0, 9.7, 17.02], [-2.42, 2.42, 17.02], [-2.43, 2.42, 20.43], [-0.01, 9.69, 20.42], [0.11, 9.71, 23.95], [-2.42, 2.48, 23.71], [-0.78, 2.76, 47.02], [0.32, 11.44, 46.91], [0.44, 3.37, 45.18], [-3.32, 6.06, 45.08], [-2.58, 2.27, 45.67], [-2.12, 12.67, 44.1], [-8.07, 6.41, 44.04], [-3.14, 4.02, 43.98], [2.71, 10.26, 43.94], [-5.07, 3.52, 42.59], [-0.23, 1.06, 42.61], [-6.3, 7.13, 42.6], [-0.88, 2.95, 41.27], [0.41, 11.27, 41.22], [-4.37, 13.83, 41.19], [-5.76, 5.32, 41.13], [0.99, 3.49, 39.8], [-1.45, 10.78, 39.79], [-2.65, 2.28, 39.8], [-2.1, 12.66, 38.47], [-8.08, 6.42, 38.41], [-3.16, 4.14, 38.38], [2.73, 10.17, 38.33], [-5.07, 3.49, 36.99], [-0.23, 1.08, 36.98], [-6.28, 7.13, 37.0], [-0.89, 2.97, 35.66], [0.41, 11.27, 35.6], [-4.37, 13.83, 35.58], [-5.76, 5.32, 35.52], [0.99, 3.49, 34.19], [-3.87, 5.93, 34.18], [-2.65, 2.28, 34.19], [-2.12, 12.66, 32.85], [-8.07, 6.41, 32.79], [-3.16, 4.14, 32.76], [2.72, 10.17, 32.71], [-5.1, 3.51, 31.41], [-0.23, 1.07, 31.38], [-6.29, 7.15, 31.39], [-0.98, 2.87, 30.01], [0.49, 11.36, 29.98], [-4.36, 13.84, 29.92], [-5.8, 5.33, 29.86], [0.78, 3.96, 28.85], [-3.63, 5.42, 28.94], [-2.62, 2.22, 28.31], [-3.24, 4.16, 27.08], [2.81, 10.13, 26.96], [1.64, 7.61, 47.02], [-2.1, 6.59, 46.91], [2.87, 8.22, 45.18], [-0.89, 10.91, 45.08], [-0.15, 7.12, 45.67], [-4.54, 7.82, 44.1], [-5.64, 11.26, 44.04], [-0.71, 8.87, 43.98], [0.29, 5.41, 43.94], [-2.65, 8.36, 42.59], [2.19, 5.91, 42.61], [-3.88, 11.97, 42.6], [1.55, 7.8, 41.27], [-2.02, 6.42, 41.22], [-6.79, 8.98, 41.19], [-3.33, 10.17, 41.13], [3.42, 8.34, 39.8], [-3.87, 5.93, 39.79], [-0.22, 7.13, 39.8], [-4.52, 7.82, 38.47], [-5.65, 11.27, 38.41], [-0.73, 8.98, 38.38], [0.3, 5.32, 38.33], [-2.64, 8.34, 36.99], [2.19, 5.93, 36.98], [-3.86, 11.98, 37.0], [1.54, 7.82, 35.66], [-2.02, 6.42, 35.6], [-6.79, 8.98, 35.58], [-3.33, 10.17, 35.52], [3.42, 8.34, 34.19], [-1.45, 10.78, 34.18], [-0.22, 7.13, 34.19], [-4.55, 7.81, 32.87], [-5.64, 11.27, 32.81], [-0.73, 9.0, 32.76], [0.3, 5.31, 32.72], [-2.68, 8.35, 31.43], [2.2, 5.93, 31.4], [-3.88, 12.0, 31.39], [1.44, 7.78, 30.09], [-1.91, 6.47, 30.07], [-6.77, 9.0, 29.96], [-3.4, 10.18, 29.89], [3.17, 8.8, 28.82], [-1.26, 10.27, 28.93], [-0.19, 7.08, 28.4], [-1.08, 8.88, 27.14], [0.66, 5.4, 27.06]], "relaxed_positions_A": [[-2.42, 7.27, 6.74], [-4.85, 4.85, 6.74], [-4.84, 4.86, 10.15], [-2.43, 7.27, 10.16], [-2.42, 7.27, 13.59], [-4.85, 4.85, 13.59], [-4.85, 4.85, 17.02], [-2.42, 7.27, 17.02], [-2.43, 7.27, 20.46], [-4.86, 4.85, 20.45], [-4.87, 4.86, 23.84], [-2.44, 7.28, 23.89], [-2.42, 12.12, 6.74], [-4.85, 9.7, 6.74], [-4.84, 9.71, 10.15], [-2.43, 12.12, 10.16], [-2.42, 12.12, 13.59], [-4.85, 9.7, 13.59], [-4.85, 9.7, 17.02], [-2.42, 12.12, 17.02], [-2.43, 12.11, 20.52], [-4.85, 9.7, 20.48], [-4.85, 9.7, 23.91], [-2.41, 12.11, 24.06], [-7.27, 7.27, 6.74], [4.85, 9.7, 6.74], [-9.69, 4.86, 10.15], [-7.28, 7.27, 10.16], [-7.27, 7.27, 13.59], [0.0, 0.0, 13.59], [0.0, 0.0, 17.02], [-7.27, 7.27, 17.02], [-7.27, 7.28, 20.49], [-9.68, 4.85, 20.48], [-0.0, 0.02, 23.91], [-7.28, 7.29, 23.98], [2.42, 7.27, 6.74], [-0.0, 4.85, 6.74], [0.01, 4.86, 10.15], [2.42, 7.27, 10.16], [2.42, 7.27, 13.59], [0.0, 4.85, 13.59], [0.0, 4.85, 17.02], [2.42, 7.27, 17.02], [2.43, 7.28, 20.45], [0.0, 4.85, 20.39], [-0.03, 4.86, 23.75], [2.45, 7.27, 23.86], [-2.42, 2.42, 6.74], [-0.0, 9.7, 6.74], [0.01, 9.71, 10.15], [-2.43, 2.42, 10.16], [-2.42, 2.42, 13.59], [0.0, 9.7, 13.59], [0.0, 9.7, 17.02], [-2.42, 2.42, 17.02], [-2.43, 2.42, 20.41], [-0.01, 9.7, 20.45], [0.08, 9.7, 23.87], [-2.43, 2.47, 23.78], [-0.78, 2.76, 47.01], [0.32, 11.44, 46.9], [0.44, 3.37, 45.17], [-3.32, 6.06, 45.07], [-2.58, 2.27, 45.66], [-2.12, 12.67, 44.09], [-8.07, 6.41, 44.03], [-3.14, 4.02, 43.98], [2.71, 10.26, 43.93], [-5.07, 3.52, 42.58], [-0.23, 1.06, 42.6], [-6.3, 7.13, 42.6], [-0.88, 2.95, 41.26], [0.4, 11.27, 41.21], [-4.37, 13.83, 41.18], [-5.76, 5.33, 41.12], [0.99, 3.49, 39.79], [-1.45, 10.78, 39.78], [-2.65, 2.28, 39.8], [-2.1, 12.66, 38.46], [-8.08, 6.42, 38.4], [-3.16, 4.14, 38.37], [2.73, 10.17, 38.32], [-5.07, 3.49, 36.98], [-0.24, 1.08, 36.98], [-6.29, 7.13, 36.99], [-0.89, 2.97, 35.66], [0.4, 11.27, 35.59], [-4.37, 13.83, 35.57], [-5.76, 5.33, 35.51], [0.99, 3.49, 34.18], [-3.87, 5.93, 34.17], [-2.65, 2.28, 34.18], [-2.12, 12.67, 32.86], [-8.07, 6.41, 32.79], [-3.16, 4.14, 32.75], [2.73, 10.17, 32.71], [-5.11, 3.5, 31.39], [-0.22, 1.08, 31.36], [-6.29, 7.15, 31.37], [-0.99, 2.88, 30.0], [0.49, 11.37, 29.95], [-4.37, 13.83, 29.92], [-5.79, 5.34, 29.85], [0.75, 3.96, 28.81], [-3.62, 5.42, 28.91], [-2.61, 2.22, 28.26], [-3.22, 4.16, 27.05], [2.8, 10.12, 26.93], [1.64, 7.61, 47.01], [-2.11, 6.6, 46.9], [2.87, 8.22, 45.17], [-0.9, 10.91, 45.07], [-0.16, 7.12, 45.66], [-4.54, 7.82, 44.09], [-5.64, 11.26, 44.03], [-0.72, 8.87, 43.98], [0.28, 5.41, 43.93], [-2.65, 8.36, 42.58], [2.19, 5.91, 42.6], [-3.88, 11.97, 42.6], [1.55, 7.8, 41.26], [-2.02, 6.42, 41.21], [-6.79, 8.98, 41.18], [-3.33, 10.17, 41.12], [3.41, 8.34, 39.79], [-3.87, 5.93, 39.78], [-0.23, 7.13, 39.8], [-4.53, 7.82, 38.46], [-5.66, 11.27, 38.4], [-0.73, 8.98, 38.37], [0.3, 5.33, 38.32], [-2.65, 8.34, 36.98], [2.19, 5.93, 36.98], [-3.86, 11.98, 36.99], [1.53, 7.82, 35.66], [-2.02, 6.42, 35.59], [-6.79, 8.98, 35.57], [-3.33, 10.17, 35.51], [3.41, 8.34, 34.18], [-1.45, 10.78, 34.17], [-0.23, 7.13, 34.18], [-4.55, 7.82, 32.87], [-5.64, 11.27, 32.81], [-0.74, 9.0, 32.76], [0.3, 5.31, 32.71], [-2.69, 8.34, 31.4], [2.2, 5.94, 31.38], [-3.88, 12.0, 31.37], [1.43, 7.79, 30.1], [-1.91, 6.47, 30.06], [-6.78, 8.99, 29.95], [-3.38, 10.18, 29.88], [3.14, 8.81, 28.8], [-1.25, 10.28, 28.89], [-0.18, 7.08, 28.37], [-1.1, 8.87, 27.11], [0.69, 5.42, 27.04]], "largest_force_eV_per_A": 0.013}, "notes_on_the_results": {"warnings": ["ZnAl₂Se₄'s bare levels, and so the dipole, are those of its partly filled plane, and may be far from a real surface's. So may the line-up, where the crystals hardly bond."]}, "run_times": ["structure search with the learned potential PET-MAD and D3 (158 atoms): 287 s on 16 vCPUs (AMD EPYC).", "r²SCAN+rVV10 potentials and edges of a bulk crystal in our DFT code, 2 runs (2 to 7 atoms): 4 to 7 s each on 16 vCPUs (AMD EPYC).", "HSE06 band edges of a bulk crystal in our DFT code, 2 runs (2 to 7 atoms): 5 to 12 s each on 16 vCPUs (AMD EPYC).", "r²SCAN+rVV10 relaxation of a slab in our DFT code, 3 runs (60 to 158 atoms): 33 to 391 s each on 16 vCPUs (Intel Xeon).", "r²SCAN+rVV10 single point of a slab in our DFT code, 3 runs (60 to 158 atoms): 21 to 354 s each on 16 vCPUs (AMD EPYC, Intel Xeon)."]}